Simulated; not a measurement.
{"formula": "Cs2CuAsO4", "space_group": "P2_1/m", "property": "Bader charges", "method": {"name": "r²SCAN, with Bader's analysis of the density", "program": "our DFT code", "known_error": "In our tests on over 100 crystals, our DFT code's and VASP's mean charges of an element differed by 0.01 e in the median, and by about 0.3 e at most, in perchlorates, where our DFT code's match a calculation with all the electrons."}, "notes": ["Sites are numbered by element in the order of the structure's list, and are given only where an element's atoms differ by 0.05 e or more.", "A Bader charge is not an oxidation state: in a salt it's usually smaller, and in an alloy it also counts how the atoms share the space.", "Our own script averages the atoms' charges, and gives any maximum of the density on a bond between two like atoms of a non-metal or metalloid to those atoms.", "The remaining notes are on the crystal's structure and ground state.", "r²SCAN puts Cu's and Ag's filled d levels too high, so such a compound's gap is typically 0.8 to 1.5 eV too narrow, and can close."], "values": {"mean_charges_e": {"Cs": 0.87, "Cu": 0.57, "As": 2.73, "O": -1.26}, "charges_of_unlike_sites_e": {"O1": -1.29, "O2": -1.29, "O3": -1.23}, "mean_basin_volumes_Å3": {"Cs": 35.7, "Cu": 20.1, "As": 7.9, "O": 17.5}}, "structure": {"cell": {"a": 6.471, "b": 6.252, "c": 8.51, "beta": 100.05}, "sites": [["Cs", "2e", 0.199, 0.25, 0.5217], ["Cs", "2e", 0.5579, 0.25, 0.1725], ["Cu", "2a", 0, 0, 0], ["As", "2e", 0.7545, 0.25, 0.7304], ["O", "2e", 0.5407, 0.25, 0.8165], ["O", "2e", 0.7015, 0.25, 0.5304], ["O", "4f", 0.0943, 0.5256, 0.2133]], "relaxed_in": "r²SCAN", "starting_structure": "a guess, made by putting other elements into another crystal's structure, and relaxing or resizing it with learned potentials"}, "ground_state": {"method": "r²SCAN", "program": "our DFT code", "energy_above_hull_meV_per_atom": 0, "magnetic_order": "none"}, "run_times": {"this_property": ["Our DFT code, r²SCAN single point with Bader charges (16 atoms, 120 k-points): 12 s on 16 vCPUs (Intel Xeon)."]}}